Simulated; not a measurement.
{"formula": "Sc5Au2In4", "space_group": "Pbam", "property": "magnetic ground state among collinear orders", "method": {"name": "r²SCAN", "program": "dft", "known_error": "On metals with no moment on V to Ni or in an f shell in our tests, it told rightly whether a magnet has a net moment or is an antiferromagnet in 4 of 7, gave moments to 7 of 18 that have no magnetic order, and made weak magnets' moments several times too large. Its competing phases and elements may have used any of our builds. Put on one zero, their energies agreed within 0.13 meV per atom in nine of ten, but about one magnetic run in fifty ended in another state."}, "notes": ["The moments are spins alone, and a site's is that within a sphere whose radius is about 0.4 of its atom's shortest bond.", "A label such as Sc1 counts that element's sites, in the structure's order.", "The values with spin–orbit coupling rest on a further run, with no atom moved and the spins started along c. All the others leave it out."], "caution": "Some of these results are doubtful; see the notes after them.", "values": {"magnetic_order": "antiferromagnetic", "kind_of_order_is_decided_in_this_method": false, "net_moment_μB_per_formula_unit": 0.0, "site_moments_μB": {"Sc1": [0.25, -0.25]}, "with_spin_orbit": {"sizes_of_spin_moments_μB": {"Sc": {"from": 0.0, "to": 0.24}}}, "without_it_on_the_same_k_points": {"sizes_of_spin_moments_μB": {"Sc": {"from": 0.0, "to": 0.24}}}, "list_of_orders": [{"order": "the ground state's order (spins opposed in none of the Sc1–Sc1 pairs at 3.42 Å, none at 7.79 Å and all at 9.63 Å)", "energy_meV_per_magnetic_atom": -1.1}, {"order": "spins opposed in none of the Sc1–Sc1 pairs at 3.42 Å, none at 7.79 Å and half at 9.63 Å", "energy_meV_per_magnetic_atom": -0.5}, {"order": "parallel spins", "energy_meV_per_magnetic_atom": -0.4}, {"order": "spins opposed in none of the Sc1–Sc1 pairs at 3.42 Å, all at 7.79 Å and half at 9.63 Å", "energy_meV_per_magnetic_atom": 1.2}, {"order": "spins opposed in all of the Sc1–Sc1 pairs at 3.42 Å, none at 7.79 Å and half at 9.63 Å", "energy_meV_per_magnetic_atom": 4.8}]}, "structure": {"cell": {"a": 7.795, "b": 17.616, "c": 3.418}, "sites": [["Sc", "2a", 0, 0, 0], ["Sc", "4g", 0.1268, 0.4224, 0], ["Sc", "4g", 0.2427, 0.2175, 0], ["Au", "4h", 0.0344, 0.3048, 0.5], ["In", "4h", 0.0767, 0.8532, 0.5], ["In", "4h", 0.2075, 0.5659, 0.5]], "relaxed_in": "r²SCAN", "starting_structure": "a guess, made by putting other elements into another crystal's structure, and relaxing or resizing it with learned potentials"}, "ground_state": {"method": "r²SCAN", "program": "dft", "energy_above_hull_meV_per_atom": 0}, "notes_on_the_results": {"notes": ["By their coarse meshes of k-points, the list's energies can be several meV off.", "The magnetic order is undecided, since the lowest states are too close to rank with confidence. One of them has a net moment of 0.4 μB per formula unit, and the values are for another. Spins are parallel out to 8.51 Å, and opposed in all of the Sc1–Sc1 pairs at 9.63 Å and in all at 10.22 Å. The spins form alternating (010) layers, 8.8 Å apart. DFT often gives a metal weak moments that the real one lacks, so this one's may not be real.", "No state is clearly lower than this one, of those found from 11 collinear starts. The list's distances and energies, per magnetic atom, are from rougher runs with fewer k-points, on the structure relaxed from parallel spins. With the full k-points, and relaxed only where that promised a gain, this state lies 0.4 meV per magnetic atom below the state that is the list's zero. Relaxing this order promised next to no gain, so its structure is the one to which the parallel start relaxed. The list leaves out further states, from +5.0 up. The atoms that count as magnetic here are 1/5 of the Sc."]}}